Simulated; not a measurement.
{"series": "Adsorption of the hydrides of Ge, As, Se and Br on TiN(111), with a full layer of O in the places of the next N, and H on one O in three", "what_changes": "the element", "about": "These values are gathered from the members' own records, and the series may have further members that aren't given here. A pair of members is compared in the methods that have both. The methods disagree on it if two put it in opposite orders, each by more than any stated margin, and it's otherwise too close to tell if one is within that margin. Signs are counted likewise. A percentage is null where the mean size is within the margin. Agreement between methods doesn't show that they're right.", "quantities": [{"quantity": "adsorption energy, in eV", "methods_and_checks": ["Plane-wave PAW DFT, with one adsorbate in a periodic slab's cell. A learned potential proposed the poses, r²SCAN+rVV10 relaxed the best, and the other functionals took its lowest structure, which they relaxed again on metals and left as it was elsewhere, so another form may be lower in them. Each value is for the lowest structure found in which the adsorbate stays whole, counted from the clean slab and the free adsorbate, and is negative for binding. A member that reacted in every start, or in effect in its lowest structure, is missing. Reactions weren't searched for and no barrier was calculated, so a member with no remark on a lower product may be only metastable too. Members can also differ in their cell, as each one's coverage shows, and unlike surfaces in their slab's thickness and in how fully they're ended."], "members": [{"member": "GeH4", "note": "1.1 per nm²; no bond to the surface; its class is unchecked against measurements", "r²SCAN+rVV10": -0.29, "rev-vdW-DF2": -0.27, "vdW-DF2": -0.31}, {"member": "AsH3", "note": "1.1 per nm²; no bond to the surface; its class is unchecked against measurements", "r²SCAN+rVV10": -0.34, "rev-vdW-DF2": -0.31, "vdW-DF2": -0.31}, {"member": "HBr", "note": "1.1 per nm²; hydrogen-bonded; the search also met a lower product of a reaction, at -0.73 eV in r²SCAN+rVV10; its class is unchecked against measurements", "r²SCAN+rVV10": -0.29, "rev-vdW-DF2": -0.26, "vdW-DF2": -0.28}], "agreement": {"margin": 0.05, "all methods": {"on_each_member's_sign": {"agree": 3, "disagree": 0}, "on_each_pair's_order": {"agree": 0, "disagree": 0, "too_close_to_tell": 3}}, "rev-vdW-DF2 against r²SCAN+rVV10": {"on_each_member's_sign": {"agree": 3, "disagree": 0}, "on_each_pair's_order": {"agree": 0, "disagree": 0, "too_close_to_tell": 3}, "mean_difference": 0.0267, "mean_absolute_difference_as_percent_of_the_mean_size": 8.7, "mean_absolute_difference_in_changes_between_members_as_percent_of_their_mean_size": null}, "vdW-DF2 against r²SCAN+rVV10": {"on_each_member's_sign": {"agree": 3, "disagree": 0}, "on_each_pair's_order": {"agree": 0, "disagree": 0, "too_close_to_tell": 3}, "mean_difference": 0.00667, "mean_absolute_difference_as_percent_of_the_mean_size": 6.5, "mean_absolute_difference_in_changes_between_members_as_percent_of_their_mean_size": null}}}]}